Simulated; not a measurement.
{"property": "local vibrational modes of a defect", "host": "monoclinic ZrO₂", "formula": "ZrO2", "defect": "C on a site of O paired with Mg on a site of Zr", "symbol": "C_O–Mg_Zr", "charge": "-2", "space_group_of_the_host": "P2_1/c", "series": ["Local modes of C on a site of O paired with another defect, in monoclinic ZrO₂", "Local modes of C_O–Mg_Zr in monoclinic ZrO₂, by charge", "Local modes of C_O–Mg_Zr(-2) across hosts"], "method": "Every value is calculated by DFT, and not measured, in the plane-wave PAW program VASP 6.6.1, and is in the meta-GGA r²SCAN unless it's under another method's name. The cell has 72 sites, on the lattice of r²SCAN in our DFT code, with one mean-value k-point, a cutoff of 500 eV and the PAW files C_GW_new, Mg, O_GW_new and Zr_sv_GW. Its charge has a uniform background, and its forces no correction for that. Each run began with a rough one in PBEsol, from neutral atoms, whose mismatch in charge can set off a BRMIX warning there. The form and spin that it starts from were the lowest at this charge in HSE06, in a search of many sites, shapes and spins in our DFT code, on an earlier build, in which this charge is stable for some Fermi levels. That leaves out states whose carrier spreads into the host's bands. Such a search misses a lower form in about 4% of cases. r²SCAN relaxed that start, and moved the light atom (C#1) by ±0.02 Å along three axes. The other force constants began as the perfect supercell's in r²SCAN, with guessed springs for new bonds. Those that a local mode needs were then calculated, by further moves along it, until at least 95% of it lay along calculated moves. That analysis is by our own code. To compare methods, the screened hybrid HSE06 and the GGAs PBEsol and RPBE were each set to relax the defect in that cell, and to move it there along the highest of those modes, up to three (only the highest of a degenerate set), allowing for a small change in their shape. All keep that one lattice. Each method's own would change its values. There is no dispersion term, spin–orbit coupling, temperature or zero-point expansion of the lattice.", "lab_check": "For modes of heavier atoms, r²SCAN passed a check against 45 measured lines in semiconductors, with none in an oxide. It found no mode for one. Its harmonic values of the rest were 2.0% off on average and 9% at worst, and its changes between defects in one host were 8% off, with the right sign in 269 of the 270 that were over 3%. HSE06 was about 2% off, and PBEsol and RPBE 3 to 4% too low. Over both H and heavier atoms, 45 isotope shifts were 4.6% off. Most of the measured lines were read in abstracts, reviews and tables, and no mode in a gap of the host's bands was among them.", "known_error": "In 95 defects in oxides, nitrides and other crystals with wide gaps, a cell of about twice this size changed local modes by 0.5% on average and 2.6% at most, but for one that relaxed otherwise. A 2×2×2 k-mesh changed those of about 120 defects by 0.2% on average and 3% at most. Harder PAW files at 950 eV changed 115 defects' modes by 0.5% on average and 7% at most. Moving every atom changed three defects' by at most 0.2%. A mode near a band's edge can count as local in one cell and not in another, and one can be missed if it's weakly localised, above all in a gap, or if it lies mostly on a displaced neighbour. Under 1,000 cm⁻¹ HSE06's values, which come from its forces, are now and then rough. ", "definitions": "A local mode here lies outside the perfect crystal's phonon bands (over 1% above their top, or in a gap and 2.5% clear of them), and has at least 30% of its kinetic energy on the light atoms and their neighbours. The defect's other atoms may have modes of their own, which are given apart, and only where they were calculated and lie over 2% above the bands. The point group is that of the atoms within about 3 Å of the defect, to 0.05 Å. Modes that it makes degenerate are given as one, at their mean, since the cell's shape and its k-points can split them, and can lower the point group too. Wavenumbers are harmonic unless they're called anharmonic, and are for each element's commonest isotope. Whether a mode shows in infrared absorption or Raman scattering isn't calculated. A light atom's force constants and own wavenumbers are with every other atom held, along its three principal axes, and aren't lines of a spectrum. Its quartiles are those of the wavenumbers among which its kinetic energy along that axis is shared once all atoms move. Inside the host's bands these are rough, since they rest mostly on the perfect crystal's force constants, and are no sharp lines. A small v is a vacancy.", "notes": ["In the search this charge was stable over less than 0.15 eV of Fermi levels in HSE06, so it may not occur in equilibrium."], "structure_in_r²SCAN": {"shape": "One C lies between the sites, with 1 O at 1.53 Å and 3 Zr at 2.16 to 2.35 Å. One Mg lies on a 7-fold site of Zr, with 6 O at 2.03 to 2.32 Å. A 3-fold site of O is empty, 1.38 Å from the C and 2.31 Å from the Mg. Those two atoms are 3.47 Å apart.", "point_group": "C1", "atoms_Å": {"C#1": "0.000 0.000 0.000", "O#2": "0.041 1.014 -1.147", "Zr#3": "1.050 1.789 0.618", "Zr#4": "-1.852 -0.855 0.942", "Zr#5": "1.346 -0.492 -1.861", "Mg#6": "0.540 -0.508 3.386"}, "largest_force_left_eV/Å": 0.007}, "electrons_in_r²SCAN": {"net_spin_μB": 0, "least_gap_within_one_spin_at_the_k_point_eV": 2.44, "energies_of_other_net_spins_above_it_unrelaxed_eV": {"2 μB": 2.37}}, "top_of_the_host's_phonon_bands_in_r²SCAN": "806 cm⁻¹, from the force constants of a perfect cell of 144 sites. Those lack the long-range field of the longest longitudinal optical waves, which may lie higher, or in a gap. Without that field a gap among the optical bands can also close, and a mode in it then isn't listed.", "local_modes": [{"r²SCAN_wavenumber_cm⁻¹": 818, "degeneracy": 1, "lies": "1% above the host's phonon bands, but so near them that the longest longitudinal optical waves, which the cell lacks, may reach it", "shares_of_its_kinetic_energy": {"C#1": 0.67, "O#2": 0.19}, "moves_for_a_longest_of_1": {"C#1": "-0.53 -0.70 0.47", "O#2": "-0.16 0.33 -0.28"}, "changes_of_bonds_with_those_moves": {"C#1–O#2": 1.26, "C#1–Zr#3": 0.75, "C#1–Zr#4": -0.94, "C#1–Zr#5": 0.55}, "isotopes_in_r²SCAN": [{"change": "¹³C in place of ¹²C at C#1", "no_value": "It then mixes with other modes, or no longer counts as local."}, {"change": "¹⁸O in place of ¹⁶O at O#2", "no_value": "It then mixes with other modes, or no longer counts as local."}], "by_method_cm⁻¹": {"r²SCAN": 818, "HSE06": 848, "PBEsol": 840, "RPBE": 807}, "methods'_range_as_%_of_their_mean": 4.9}], "light_atoms_in_r²SCAN": [{"atom": "C#1", "neighbours_Å": {"O#2": 1.532, "Zr#3": 2.164, "Zr#4": 2.247, "Zr#5": 2.349}, "principal_axes": [{"axis": "-0.59 -0.70 0.39", "force_constant_eV/Å²": 24.4, "own_wavenumber_cm⁻¹": 744, "quartiles_cm⁻¹": [710, 820, 820]}, {"axis": "0.02 0.48 0.88", "force_constant_eV/Å²": 10.2, "own_wavenumber_cm⁻¹": 480, "quartiles_cm⁻¹": [370, 480, 550]}, {"axis": "-0.80 0.53 -0.27", "force_constant_eV/Å²": 8.94, "own_wavenumber_cm⁻¹": 450, "quartiles_cm⁻¹": [320, 430, 530]}]}], "bonds_by_method_Å": {"C#1–O#2": {"r²SCAN": 1.532, "HSE06": 1.514, "PBEsol": 1.503, "RPBE": 1.537}}, "host_crystal": {"primitive_cell_Å": ["5.1534 0.0000 -0.0098", "0.0000 5.2249 0.0000", "-0.8617 0.0000 5.2606"], "supercell_matrices": {"72 sites": [[-1, 1, 1], [-1, -1, 1], [1, 0, 2]]}}, "run_times": ["r²SCAN relaxation, force constants and local modes, in VASP, in the small cell (72 atoms): 1,875 s on 16 vCPUs (AMD EPYC).", "HSE06 relaxation and displacements, in VASP, in the small cell (72 atoms): 2,773 s on 32 vCPUs (Intel Xeon).", "PBEsol relaxation and displacements, in VASP, in the small cell (72 atoms): 536 s on 16 vCPUs (Intel Xeon).", "RPBE relaxation and displacements, in VASP, in the small cell (72 atoms): 477 s on 16 vCPUs (AMD EPYC).", "r²SCAN single point at another spin, in VASP, in the small cell (72 atoms): 220 s on 16 vCPUs (AMD EPYC)."]}